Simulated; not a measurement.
{"property": "nucleation of a metal on a surface: a small cluster, flat against heaped", "metal": "Re", "atoms": 3, "substrate": "bare GaN(10-10)", "series": ["Re clusters on bare GaN(10-10), by the number of atoms", "Clusters of 3 atoms on bare GaN(10-10), by the metal", "Clusters of 3 Re atoms, by the substrate"], "slab": "The slab was cut from the bulk crystal, with 4 bilayers and a bare, relaxed back. The lowest 2 are held. Its cell has 96 atoms.", "method": "Plane-wave PAW DFT, with a dipole correction, a 2×2 k-mesh and 0.03 eV of Gaussian smearing, from which the energies are extrapolated to none. r²SCAN+rVV10 (cutoff 510 eV) chose the structures. PBEsol (510 eV) and rev-vdW-DF2 (510 eV) relaxed those again wherever they give a value, with no wider search. All are on r²SCAN+rVV10's lattice. In the DFT code each final energy had a search for lower electronic states with collinear spins, which doesn't try every magnetic order. There is no spin–orbit, zero-point or thermal term, and no vibrations were calculated. The free atom is in each method's lowest state, which needn't be the real atom's.", "search": "The learned potentials PET-MAD-S v1.6.0 and PET-OMat-S v1.0.0 (with D3) and a third one relaxed 370 random, grown and altered starts, and any that split or came within 4.3 Å of its periodic image was dropped. r²SCAN+rVV10 at 450 eV on a 1×1 k-mesh shifted off Γ began to relax 17 of their low structures, and went on with 5, of which 2 had the full settings. A potential also chose some of the relaxations' steps, but every structure here ends on DFT's own forces (at most 0.06 eV/Å, or 0.08 in the other relaxed methods).", "definitions": "A cluster is heaped if an atom sits on top of others, or stands over 1.2 Å above one and clearly further from the slab, so an upright one counts. Any other is called flat, and can be tilted, puckered or even three-dimensional. Either may be a saddle. One under which a bond of the slab has parted counts apart, as reacted. Reactions, alloying and defects weren't searched for. But for their difference, the energies are of the lower of flat and heaped, and a positive binding is a gain.", "known_errors": "This method missed our own marks against measurements. In r²SCAN+rVV10, dimers' binding on metals had a median error of 47% (0.09 eV; always guessing the measured median gives 34%), too strong in 6 of 14, with the right sign in 10 of 11 changes over 0.1 eV. Lone atoms' binding, nearly all on metals, had a median error of 26% (0.53 eV; always guessing the measured median gives 15%), too strong in 21 of 26, with the right sign in 48 of 62 changes over 0.1 eV. Whether the flat cluster of six is the lower gave the observed wetting in 50 of 59 pairs, and wrongly said 'wets' in 9 and 'does not wet' in 0, while guessing that metals alone are wetted gets 50. No nitride, silica or passivated face was among these. A search of twice the effort from another seed, on 25 random pairs of this sort, ended over 0.1 eV lower for 8 of 129 structures and as much higher for 1 (by at most 1.2 eV, or 11% of that one's binding against free atoms). It found 6 forms that the first hadn't, and missed 3. With a denser mesh (and a metal one layer thicker) or a wider sheet, the binding per atom of 12 clusters of four against free atoms moved by at most 0.09 eV (2%). Heaped less flat moved by at most 0.11 eV (10% of its mean size), but for one case whose new search missed the lowest heap, by 2.0 eV.", "doubts": ["Some of these results are doubtful; see the notes after them."], "energies_eV": {"heaped less flat, for the whole cluster (positive if flat is lower)": {"r²SCAN+rVV10": 0.7, "PBEsol": 0.36, "rev-vdW-DF2": 0.29}, "binding per atom, against lone adatoms": {"r²SCAN+rVV10": 1.5, "PBEsol": 1.41, "rev-vdW-DF2": 1.27}, "binding of the last atom, against a lone adatom": {"r²SCAN+rVV10": 2.02, "PBEsol": 2.0, "rev-vdW-DF2": 1.63}, "energy per atom over the bulk metal": {"r²SCAN+rVV10": 3.2, "PBEsol": 3.37, "rev-vdW-DF2": 3.13}, "binding per atom, against free atoms": {"r²SCAN+rVV10": 4.76, "PBEsol": 5.41, "rev-vdW-DF2": 4.96}}, "agreement_on_the_sign": {"heaped less flat, for the whole cluster (positive if flat is lower)": "all 3 methods agree", "binding per atom, against lone adatoms": "all 3 methods agree"}, "structures_in_r²SCAN+rVV10": {"surface_cell_ang": [[10.85, 0.0], [-4.94, 9.09]], "flat": {"shape": "planar", "raised_atoms": 0, "distances_between_neighbours_ang": [2.29, 2.33, 2.35], "each_atom's_nearest_in_the_slab_ang": ["N 1.95", "N 1.94", "Ga 2.60, Ga 2.63"], "heights_over_the_clean_slab's_highest_atom_but_H_ang": [1.89, 1.87, 2.27], "largest_move_of_a_slab_atom_but_H_ang": 0.51, "bader_charge_e": 0.62, "atoms'_Hirshfeld_moments_muB": [1.0, -1.1, -0.9], "moment_of_the_cell_muB": -1.0, "highest_filled_and_lowest_empty_level_on_the_mesh_from_the_vacuum_eV": [-4.65, -4.11], "binding_within_the_cluster_lifted_off_and_frozen_eV": 6.54, "binding_of_that_frozen_cluster_to_the_slab_eV": 7.74, "distance_to_its_periodic_image_ang": 8.4, "atoms_from_its_middle_ang": ["Re 0.66 1.14 -0.12", "Re -1.33 0.02 -0.14", "Re 0.67 -1.16 0.26"], "nearest_slab_atoms_ang": ["N -1.76 -0.09 -2.03", "N 1.02 1.44 -2.02", "Ga 1.96 -0.43 -1.88", "Ga -0.72 -1.90 -1.85", "Ga -0.67 1.22 -2.95", "N 0.86 -1.62 -2.98"]}, "heaped": {"shape": "planar", "raised_atoms": 1, "distances_between_neighbours_ang": [2.27, 2.27, 2.34], "each_atom's_nearest_in_the_slab_ang": ["N 2.00", "N 2.00", "N 3.99"], "heights_over_the_clean_slab's_highest_atom_but_H_ang": [1.61, 1.61, 3.55], "largest_move_of_a_slab_atom_but_H_ang": 0.47, "bader_charge_e": 0.68, "atoms'_Hirshfeld_moments_muB": [0.6, 0.6, -0.3], "moment_of_the_cell_muB": 1.0, "highest_filled_and_lowest_empty_level_on_the_mesh_from_the_vacuum_eV": [-4.5, -3.73], "binding_within_the_cluster_lifted_off_and_frozen_eV": 6.66, "binding_of_that_frozen_cluster_to_the_slab_eV": 6.92, "distance_to_its_periodic_image_ang": 8.9, "atoms_from_its_middle_ang": ["Re 1.02 0.58 -0.65", "Re -1.04 -0.53 -0.65", "Re 0.03 -0.05 1.29"], "nearest_slab_atoms_ang": ["N -0.85 -1.79 -2.19", "N 1.97 -0.26 -2.19", "Ga 0.33 2.64 -2.05", "Ga -2.40 1.16 -2.05", "Ga 0.19 -0.35 -3.22", "N -0.71 1.31 -3.20", "Ga 3.08 1.15 -3.12", "Ga -2.64 -1.96 -3.12"]}}, "lone_adatom": {"binding_against_the_free_atom_eV": {"r²SCAN+rVV10": 3.26, "PBEsol": 4.0, "rev-vdW-DF2": 3.68}, "in_r²SCAN+rVV10": {"each_atom's_nearest_in_the_slab_ang": ["N 1.88, N 1.88"], "heights_over_the_clean_slab's_highest_atom_but_H_ang": [1.1], "largest_move_of_a_slab_atom_but_H_ang": 0.64, "bader_charge_e": 0.79, "atoms'_Hirshfeld_moments_muB": [0.9], "moment_of_the_cell_muB": 1.0, "highest_filled_and_lowest_empty_level_on_the_mesh_from_the_vacuum_eV": [-5.08, -4.2]}}, "free_atom's_unpaired_electrons": {"r²SCAN+rVV10": 5.0, "PBEsol": 5.0, "rev-vdW-DF2": 5.0, "HSE06+D3(BJ)": 5.0}, "bulk_metal_cohesive_energy_eV": {"r²SCAN+rVV10": 7.96, "PBEsol": 8.79, "rev-vdW-DF2": 8.08}, "clean_slab_in_r²SCAN+rVV10": {"band_edges_from_the_vacuum_on_a_2x2_mesh_through_Gamma_eV": [-5.87, -3.91]}, "other_runs": "Those of the lone adatom, the clean slab and the other references are in this pair's record of two atoms, and each smaller cluster's in its own.", "notes_on_the_results": {"doubts": ["With 1 and 2 Re a reacted structure lies lower in r²SCAN+rVV10, so the intact ones that the energies use are only metastable.", "The program questioned the state or energy of the heaped cluster of 2 in HSE06+D3(BJ) (dispersion_reference_change)."]}, "run_times": ["relaxations with a learned potential, and not DFT, 4 runs (99 atoms): 1 to 10 s each on one shared H100.", "search for a cluster's structures on the learned potential PET-MAD-S v1.6.0 (99 atoms): 357 s on 8 vCPUs (Intel Xeon).", "search for a cluster's structures on the learned potential PET-OMat-S v1.0.0 (99 atoms): 497 s on 8 vCPUs (Intel Xeon).", "r²SCAN+rVV10 points of a first look at a cluster, in the DFT code, 12 runs (99 atoms): 16 to 22 s each on one H100.", "r²SCAN+rVV10 points of a first look at a cluster (first steps chosen on PET-MAD-S v1.6.0, corrected to them), in the DFT code, 2 runs (99 atoms): 26 s each on one H100.", "r²SCAN+rVV10 points of a first look at a cluster (first steps chosen on PET-OMat-S v1.0.0, corrected to them), in the DFT code, 3 runs (99 atoms): 24 to 26 s each on one H100.", "r²SCAN+rVV10 points that relax a cluster (first steps chosen on PET-MAD-S v1.6.0, corrected to them), in the DFT code, 2 runs (99 atoms): 16 to 19 s each on one H100.", "r²SCAN+rVV10 points that relax a cluster, in the DFT code, 3 runs (99 atoms): 11 to 15 s each on one H100.", "r²SCAN+rVV10 points that relax a cluster, with the search for lower states (first steps chosen on PET-MAD-S v1.6.0, corrected to them), in the DFT code, 2 runs (99 atoms): 34 to 38 s each on one H100.", "PBEsol points that relax a cluster, with the search for lower states (first steps chosen on PET-MAD-S v1.6.0, corrected to them), in the DFT code, 2 runs (99 atoms): 26 to 35 s each on one H100.", "rev-vdW-DF2 points that relax a cluster, with the search for lower states (first steps chosen on PET-MAD-S v1.6.0, corrected to them), in the DFT code, 2 runs (99 atoms): 32 to 38 s each on one H100.", "r²SCAN+rVV10 single points of a cluster lifted off its slab, with the search for lower states, in the DFT code, 2 runs (3 atoms): 17 s each on one H100."]}